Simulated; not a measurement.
{"formula": "MgGe2O5", "space_group": "P-1", "property": "elastic stiffness", "method": {"name": "r²SCAN, from the stresses under strains of about 1% with the atoms relaxed, at 0 K", "program": "dft", "known_error": "In our tests of r²SCAN on semiconductors and insulators without moments, the bulk modulus was typically 6% from the measured one (167 crystals), and the shear modulus 4%, mostly too high (57)."}, "notes": ["The constants are the independent ones, in Voigt's notation, with x along a and y in the plane of a and b.", "The first three moduli are a polycrystal's, as Hill's means of Reuss's and Voigt's bounds, and they give the sound speeds and the Debye temperature. The hydrostatic bulk modulus is a single crystal's, in the limit of zero pressure. The minimum conductivity is Cahill's estimate of what vibrations alone would carry in the same solid fully disordered, at high temperature, and isn't the crystal's.", "An elastically stable crystal can still have unstable vibrations.", "The remaining notes are on the crystal's structure and ground state.", "The gap in r²SCAN is typically 20 to 30% too narrow, by our tests."], "caution": "The crystal's structure or ground state is in some doubt; see the notes after the results.", "structure": {"cell": {"a": 5.081, "b": 5.491, "c": 6.727, "alpha": 105.87, "beta": 97.64, "gamma": 111.55}, "sites": [["Mg", "2i", 0.3628, 0.7321, 0.2604], ["Ge", "1a", 0, 0, 0], ["Ge", "1b", 0, 0, 0.5], ["Ge", "2i", 0.3083, 0.678, 0.7593], ["O", "2i", 0.0087, 0.356, 0.1507], ["O", "2i", 0.1215, 0.9542, 0.2504], ["O", "2i", 0.2847, 0.8559, 0.5776], ["O", "2i", 0.3122, 0.359, 0.6218], ["O", "2i", 0.408, 0.1965, 0.0045]], "relaxed_in": "r²SCAN", "starting_structure": "a guess, made by putting other elements into another crystal's structure, and relaxing or resizing it with learned potentials"}, "values": {"bulk_modulus_GPa": 157, "shear_modulus_GPa": 91.2, "young_modulus_GPa": 229, "poisson_ratio": 0.26, "elastically_stable": true, "elastic_constants_GPa": {"C11": 305, "C12": 104, "C13": 91.5, "C22": 271, "C23": 113, "C33": 329, "C44": 100, "C55": 92.0, "C66": 88.2, "C14": 12.5, "C15": 33.2, "C16": -41.9, "C24": 11.9, "C25": 11.5, "C26": -43.6, "C34": -11.7, "C35": 21.1, "C36": -14.3, "C45": 3.6, "C46": 2.3, "C56": 18.9}, "density_g_per_cm3": 5.11, "hydrostatic_bulk_modulus_GPa": 145, "bulk_modulus_bounds_GPa": [145, 169], "shear_modulus_bounds_GPa": [86.6, 95.8], "universal_anisotropy_index": 0.7, "bulk_over_shear_modulus": 1.72, "young_moduli_along_x_y_z_GPa": [235, 201, 268], "linear_compressibilities_along_x_y_z_per_TPa": [2.6, 2.64, 1.69], "longitudinal_sound_speed_km_per_s": 7.38, "transverse_sound_speed_km_per_s": 4.22, "mean_sound_speed_km_per_s": 4.69, "debye_temperature_K": 646, "minimum_lattice_thermal_conductivity_W_per_m_K": 1.9}, "ground_state": {"method": "r²SCAN", "program": "dft", "energy_above_hull_meV_per_atom": 33, "magnetic_order": "none"}, "notes_on_the_results": {"notes": ["The remaining notes are on the crystal's structure and ground state.", "Learned potentials relaxed some other structures of this formula and put them higher, and DFT didn't calculate them, so one may still be lower."]}, "run_times": {"this_property": ["r²SCAN relaxation in a fixed cell for the elastic constants, 13 runs (16 atoms, 120 k-points): from 10 s (2 steps) to 17 s (5 steps) on 16 vCPUs (AMD EPYC), summing to 2.9 min."]}}